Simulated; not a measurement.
{"formula": "Mn2Zn11", "space_group": "I-43m", "property": "magnetic ground state among collinear orders", "method": {"name": "r²SCAN", "program": "dft", "known_error": "On metals of V to Ni other than oxides and halides in our tests, it told rightly whether a magnet has a net moment or is an antiferromagnet in 82 of 96, made strong magnets' net moments 14% too large on average, and gave moments to 13 of 22 that have no magnetic order. Its competing phases and elements may have used any of our builds. Put on one zero, their energies agreed within 0.13 meV per atom in nine of ten, but about one magnetic run in fifty ended in another state."}, "notes": ["The moments are spins alone, and a site's is that within a sphere whose radius is about 0.4 of its atom's shortest bond.", "Plain r²SCAN's moments in the antiferromagnetic metals that we tested were about right where the measured ones are large, but 1 to 2 μB too high where those are about 2 μB or less. Plain r²SCAN also gives moments, small or large, to many metals that have no magnetic order."], "caution": "Some of these results are doubtful; see the notes after them.", "structure": {"cell": {"a": 9.047}, "sites": [["Mn", "8c", 0.1714, 0.1714, 0.1714], ["Zn", "8c", 0.391, 0.391, 0.391], ["Zn", "12e", 0.3546, 0, 0], ["Zn", "24g", 0.1907, 0.1907, 0.459]], "relaxed_in": "r²SCAN", "starting_structure": "a guess, made by putting other elements into another crystal's structure, and relaxing or resizing it with learned potentials"}, "values": {"magnetic_order": "antiferromagnetic", "kind_of_order_is_decided_in_this_method": true, "net_moment_μB_per_formula_unit": 0.0, "site_moments_μB": {"Mn": [3.46, -3.46]}, "list_of_orders": [{"order": "the ground state's order (spins opposed in none of the Mn–Mn pairs at 4.39 Å and all at 4.93 Å)", "energy_meV_per_magnetic_atom": -55}, {"order": "parallel spins", "energy_meV_per_magnetic_atom": 0}, {"order": "spins opposed in none of the Mn–Mn pairs at 4.39 Å and half at 4.93 Å", "energy_meV_per_magnetic_atom": 33}, {"order": "spins opposed in 2/3 of the Mn–Mn pairs at 4.39 Å and half at 4.93 Å", "energy_meV_per_magnetic_atom": 70}]}, "ground_state": {"method": "r²SCAN", "program": "dft", "energy_above_hull_meV_per_atom": 5}, "notes_on_the_results": {"notes": ["By their coarse meshes of k-points, the list's energies can be several meV off.", "Spins are parallel out to 4.38 Å, and opposed in all of the Mn–Mn pairs at 4.95 Å and in none at 6.71 Å. The spins form (100) layers 1.4 to 3.1 Å apart, two up and two down.", "This is the lowest state found from seven collinear starts. The list's distances and energies, per Mn, are from rougher runs with fewer k-points, on the structure relaxed from parallel spins. With the two compared states relaxed and with the full k-points, this state lies 59 meV per Mn below parallel spins. The list leaves out further states, from +80 up."]}}